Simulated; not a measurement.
{"material": "Pm-3m YZn(110) on P-3m1 Mg₃Nb₆O₁₁(11-20)", "family": "metals on semiconductors and insulators", "design": {"substrate": "Mg3Nb6O11", "film": "YZn", "fit": 1}, "method": "One abrupt interface between two stoichiometric slabs in vacuum, at 0 K, with the film strained to the substrate. Indices are on the axes of each space group's standard setting. Each crystal was relaxed beforehand in r²SCAN+rVV10 in VASP. The learned potential PET-MAD ranked its faces and endings, and with D3 chose the arrangement, and but for magnetic metals and some other magnets set the film's thinning and inner displacements and each slab's far face, which DFT holds as they are. r²SCAN+rVV10 in our DFT code (PAW, 480 eV, dipole correction) relaxed up to 6 Å on each side of the interface, and the same atoms of each slab alone, for up to three pairs of endings. The values are those of the pair with the highest work of separation less the cost of its two cuts, which is the potential's less what the bare slabs gain in DFT. Band edges are those of the unstrained bulk crystals in HSE06, plus any spin–orbit shift from r²SCAN in VASP, lined up by the atoms' potentials in each slab's middle, and followed to the interface along any field there.", "check_against_measurements": {"summary": "The barriers were compared with published measurements on 249 pairs, whatever face was measured and with a pair's two barriers related by its measured gap, and were 0.45 eV off for electrons and 0.53 for holes (root mean square), with the largest misses on wide gaps. Their differences between two substrates under one metal beat predicting none, though for electrons only narrowly without the gaps of over 5 eV, but those between two metals on one substrate didn't: they were 0.44 eV off against 0.38, though 70% of those measured at 0.2 eV or more had the right sign. The works were compared with those of 62 pairs, mostly from liquid drops on ceramics or glass and then raised by 28% (the median by which the solid metals' calculated surface energies exceed their liquids' measured surface tensions), and were 0.76 J/m² too high on average, most of all on nitrides, SiC and diamond, and their differences were worse than predicting none (1.04 against 0.54 J/m²). The dipole is unchecked. Where two metals' barriers were calculated to differ by 0.65 eV or more, the measured difference was typically a third of that, so a ranking of metals is the calculation's, and may not hold in real contacts. The 25 electron barriers that were calculated at 0.6 eV or less, with 1.5 eV or more for holes, were 0.5 eV too low on average. About a fifth of the library was added after this comparison: most of its magnets, ordered alloys and semimetals, every crystal of over 24 atoms, and those with Pr, Nd or a noble gas. Eleven electron barriers with those metals, seven of them Cr's, were then 0.77 eV off, or 0.43 without Cr on BN, which was 2.2 eV too low. Three more were stopped unfinished.", "properties": {"electron barrier": {"bar": "missed, with an error in a change of substrate of 0.63 eV, against a bar of 0.40 and 1.31 for predicting no change", "least_change_taken_as_resolved": "0.65 eV"}, "hole barrier": {"bar": "missed, with an error in a change of substrate of 0.80 eV, against a bar of 0.40 and 1.71 for predicting no change", "least_change_taken_as_resolved": "0.8 eV"}}, "failed": {"a barrier's change between two metals on one substrate": "an error of 0.44 eV, against a bar of 0.40 and 0.38 for predicting no change", "work of separation": "an error in a change of 1.04 J/m², against a bar of 0.45 and 0.54 for predicting no change"}}, "known_limit": "Against measurements of liquid metals on crystals with a gap, this method's works of separation did worse than predicting no change. They are those of ideal, clean faces, and can be many times the measured ones, above all on diamond, SiC and nitrides.", "warnings": ["Nothing tests how far the two crystals would react in time, or whether this interface could be grown. Other faces, endings or oxygen contents can give very different values."], "caution": "Some of these results are doubtful; see the notes after them.", "substrate": {"formula": "Mg3Nb6O11", "space_group": "P-3m1", "lattice_lengths_A": [6.031, 6.031, 7.445], "face": "(11-20)", "cells_in_the_ending": 1, "outer_planes_before_relaxing": "Nb₂O₃, Mg₃Nb₂O₅ at 1.5 Å, Nb₄O₆ at 3.0 Å (the cut goes through a plane of Nb₄O₆, and leaves it partly filled, with Nb₂O₃)", "on_the_relaxed_bare_face": "each element's outermost atom lies at a depth of 0.0 Å for O, 0.2 Å for Nb and 1.6 Å for Mg", "hse06_gap_eV": 1.18, "r2scan_rvv10_gap_without_spin_orbit_coupling_eV": 0.48, "spin_orbit_coupling_included": true, "bare_ionisation_energy_eV": 4.08, "bare_electron_affinity_eV": 2.9}, "film": {"formula": "YZn", "space_group": "Pm-3m", "lattice_lengths_A": [3.553, 3.553, 3.553], "face": "(110)", "cells_in_the_ending": 1, "outer_planes_before_relaxing": "YZn, YZn at 2.5 Å", "on_the_relaxed_bare_face": "each element's outermost atom lies at a depth of 0.0 Å for Y and 0.0 Å for Zn", "note": "The lattice lengths are the unstrained crystal's, and the bare levels the strained film's.", "bare_work_function_eV": 3.58}, "fit": "4 cells of YZn(110) on 1 of Mg₃Nb₆O₁₁(11-20), with [001] along [0001], in 77.8 Å² and 200 atoms; the film is strained by +4.8% and +4.0% in the plane and −3.2% along its normal", "values": {"electron_barrier_eV": 0.62, "hole_barrier_eV": 0.56, "work_of_separation_J_per_m2": 2.6, "shortest_distance_across_A": 2.09, "interface_dipole_eV": 0.05}, "standard_errors": {}, "definitions": {"electron_barrier_eV": "The substrate's conduction edge less the Fermi level.", "hole_barrier_eV": "The Fermi level less the substrate's valence edge.", "work_of_separation_J_per_m2": "The energy to part the interface into two relaxed slabs, with the film still strained.", "shortest_distance_across_A": "The shortest distance between an atom of the substrate and one of the film.", "interface_dipole_eV": "How far joining raises the film's levels against the substrate's, from where a common vacuum level puts them."}, "search": ["the learned potential PET-MAD, with D3's dispersion, relaxed 32 placings of 2 pairs of endings, and has a work of separation of 2.60 J/m² for this one", "Mg₃Nb₆O₁₁ ends, before relaxing and in one cell of its face, in Nb₂O₃, Mg₃Nb₂O₅ at 1.5 Å, Nb₄O₆ at 3.0 Å (the cut goes through a plane of Nb₄O₆, and leaves it partly filled, with Nb₂O₃)", "YZn ends, before relaxing and in one cell of its face, in YZn, YZn at 2.5 Å"], "other_endings": ["in the same DFT with Mg₃Nb₆O₁₁ ending in Nb₂O₃, Mg₃Nb₂O₅ at 1.6 Å (the cut goes through a plane of Nb₄O₆, and leaves it partly filled, with Nb₂O₃), which ranks 0.46 J/m² behind: electron barrier 0.31 eV, hole barrier 0.87 eV, dipole +0.46 eV and work of separation 1.94 J/m², with a bare ionisation energy of 4.00 eV for Mg₃Nb₆O₁₁ and Y–O nearest across (its joined cell's furthest atom, of Y, moved 1.48 Å; less sure, for charge in r²SCAN's own bands, states deep in a bare slab's gap, a rearranged joined cell and a rearranged bare slab)"], "bonding": "shortest distance across 2.09 Å (Y–O, the film's atom first); contacts within 1.17 times their covalent radii and 0.7 Å of both atoms' shortest: Y–O 10.3 per nm² at 2.09–2.50 Å, Zn–O 1.3 per nm² at 2.11 Å, Zn–Nb 3.9 per nm² at 2.58–3.03 Å", "structure": {"cell_A": [[7.445, 0.0, 0.0], [0.0, 10.446, 0.0], [0.0, 0.0, 50.4]], "symbols": "O O O Nb Nb Mg Mg Mg Nb Nb O O O O O Nb Nb O O O O O O Nb Nb Mg Mg Mg Nb Nb O O O O O Nb Nb O O O O O O Nb Nb Mg Mg Mg Nb Nb O O O O O Nb Nb O O O O O O Nb Nb Mg Mg Mg Nb Nb O O O O O Nb Nb O O O O O O Nb Nb Mg Mg Mg Nb Nb O O O O O Nb Nb O O O O O O Nb Nb Mg Mg Mg Nb Nb O O O O O Nb Nb O O O O O O Nb Nb Mg Mg Mg Nb Nb O O O O O Nb Nb O O O O O O Nb Nb Mg Mg Mg Nb Nb O O O O O Nb Nb O O O Y Zn Y Zn Y Zn Y Zn Y Zn Y Zn Y Zn Y Zn Y Zn Y Zn Y Zn Y Zn Y Zn Y Zn Y Zn Y Zn Y Zn Y Zn Y Zn Y Zn", "substrate_atoms": 160, "positions_from_the_learned_potential_A": [[3.66, 7.54, 7.58], [1.21, 4.41, 7.86], [6.11, 5.95, 7.8], [4.93, 4.42, 7.89], [2.5, 5.98, 7.81], [7.41, 5.22, 9.22], [7.01, 1.83, 9.47], [0.5, 8.55, 9.45], [2.46, 3.58, 9.17], [4.83, 6.92, 9.03], [1.42, 1.8, 9.21], [6.08, 8.61, 9.29], [3.76, 0.02, 9.37], [6.13, 3.49, 9.2], [1.26, 6.82, 9.18], [2.61, 6.02, 10.58], [4.83, 4.43, 10.57], [6.14, 6.02, 10.57], [1.29, 4.39, 10.63], [3.71, 2.62, 10.72], [3.74, 7.82, 10.67], [1.28, 9.65, 10.8], [6.19, 0.79, 10.83], [4.87, 9.63, 10.73], [2.61, 0.81, 10.71], [0.01, 10.43, 12.24], [6.85, 6.94, 12.19], [0.56, 3.47, 12.25], [2.6, 8.85, 12.22], [4.85, 1.6, 12.22], [1.39, 6.97, 12.17], [6.04, 3.48, 12.18], [3.73, 5.24, 12.19], [6.18, 8.81, 12.23], [1.26, 1.63, 12.21], [2.58, 0.81, 13.6], [4.86, 9.64, 13.6], [6.16, 0.82, 13.62], [1.28, 9.63, 13.62], [3.72, 7.83, 13.71], [3.72, 2.61, 13.71], [1.28, 4.41, 13.81], [6.16, 6.04, 13.81], [4.86, 4.42, 13.82], [2.58, 6.03, 13.82], [0.0, 5.22, 15.22], [6.88, 1.74, 15.22], [0.57, 8.71, 15.22], [2.58, 3.61, 15.22], [4.86, 6.84, 15.22], [1.39, 1.74, 15.22], [6.05, 8.71, 15.22], [3.72, 0.0, 15.22], [6.16, 3.59, 15.22], [1.28, 6.85, 15.22], [2.58, 6.03, 16.62], [4.86, 4.42, 16.62], [6.16, 6.04, 16.64], [1.28, 4.41, 16.64], [3.72, 2.61, 16.73], [3.72, 7.83, 16.73], [1.28, 9.63, 16.83], [6.16, 0.82, 16.83], [4.86, 9.64, 16.84], [2.58, 0.81, 16.84], [0.0, 0.0, 18.24], [6.88, 6.96, 18.24], [0.57, 3.48, 18.24], [2.58, 8.83, 18.24], [4.86, 1.61, 18.24], [1.39, 6.96, 18.24], [6.05, 3.48, 18.24], [3.72, 5.22, 18.24], [6.16, 8.82, 18.24], [1.28, 1.63, 18.24], [2.58, 0.81, 19.64], [4.86, 9.64, 19.64], [6.16, 0.82, 19.65], [1.28, 9.63, 19.65], [3.72, 7.83, 19.75], [3.72, 2.61, 19.75], [1.28, 4.41, 19.84], [6.16, 6.04, 19.84], [4.86, 4.42, 19.86], [2.58, 6.03, 19.86], [0.0, 5.22, 21.25], [6.88, 1.74, 21.25], [0.57, 8.71, 21.25], [2.58, 3.61, 21.25], [4.86, 6.84, 21.25], [1.39, 1.74, 21.25], [6.05, 8.71, 21.25], [3.72, 0.0, 21.25], [6.16, 3.59, 21.25], [1.28, 6.85, 21.25], [2.58, 6.03, 22.65], [4.86, 4.42, 22.65], [6.16, 6.04, 22.67], [1.28, 4.41, 22.67], [3.72, 2.61, 22.76], [3.72, 7.83, 22.76], [1.28, 9.63, 22.86], [6.16, 0.82, 22.86], [4.86, 9.64, 22.87], [2.58, 0.81, 22.87], [0.0, 0.0, 24.27], [6.88, 6.96, 24.27], [0.57, 3.48, 24.27], [2.58, 8.83, 24.27], [4.86, 1.61, 24.27], [1.39, 6.96, 24.27], [6.05, 3.48, 24.27], [3.72, 5.22, 24.27], [6.16, 8.82, 24.27], [1.28, 1.63, 24.27], [2.58, 0.81, 25.67], [4.86, 9.64, 25.67], [6.16, 0.82, 25.68], [1.28, 9.63, 25.68], [3.72, 7.83, 25.78], [3.72, 2.61, 25.78], [1.28, 4.41, 25.87], [6.16, 6.04, 25.87], [4.86, 4.42, 25.89], [2.58, 6.03, 25.89], [0.01, 5.22, 27.29], [6.9, 1.77, 27.26], [0.57, 8.69, 27.26], [2.59, 3.63, 27.3], [4.86, 6.82, 27.29], [1.42, 1.76, 27.28], [6.05, 8.69, 27.25], [3.73, 0.01, 27.27], [6.18, 3.6, 27.26], [1.28, 6.85, 27.32], [2.6, 6.0, 28.77], [4.87, 4.41, 28.68], [6.17, 6.05, 28.71], [1.29, 4.39, 28.76], [3.77, 2.58, 28.81], [3.72, 7.82, 28.77], [1.34, 9.64, 28.8], [6.15, 0.85, 28.83], [4.86, 9.63, 28.85], [2.61, 0.79, 28.89], [0.03, 0.06, 30.09], [6.88, 7.06, 30.24], [0.6, 3.45, 30.41], [2.62, 8.79, 30.34], [4.89, 1.56, 30.33], [1.39, 6.91, 30.54], [6.06, 3.49, 30.31], [3.78, 5.26, 30.25], [6.24, 8.87, 30.13], [1.35, 1.64, 30.27], [2.63, 0.74, 31.72], [4.96, 9.46, 31.65], [6.25, 0.75, 31.75], [1.18, 9.68, 31.5], [3.88, 2.57, 31.86], [1.72, 6.64, 42.82], [3.59, 4.03, 42.82], [1.73, 4.03, 40.45], [3.59, 6.64, 40.48], [1.73, 6.64, 38.03], [3.59, 4.03, 38.03], [1.8, 4.16, 35.74], [3.51, 6.69, 35.25], [1.4, 6.32, 32.67], [2.46, 3.46, 33.11], [1.72, 1.42, 42.82], [3.59, 9.25, 42.82], [1.73, 9.25, 40.45], [3.59, 1.42, 40.48], [1.73, 1.42, 38.03], [3.59, 9.25, 38.03], [1.81, 9.14, 35.81], [2.1, 1.4, 34.66], [0.08, 10.1, 33.26], [3.35, 8.47, 33.39], [5.45, 6.64, 42.82], [7.31, 4.03, 42.82], [5.45, 4.03, 40.45], [7.31, 6.64, 40.48], [5.45, 6.64, 38.03], [7.31, 4.03, 38.03], [5.53, 4.38, 35.55], [7.36, 6.8, 35.47], [4.99, 4.6, 31.87], [7.43, 3.49, 33.44], [5.45, 1.42, 42.82], [7.31, 9.25, 42.82], [5.45, 9.25, 40.45], [7.31, 1.42, 40.48], [5.45, 1.42, 38.03], [7.31, 9.25, 38.03], [5.36, 9.11, 35.62], [7.22, 1.63, 35.65], [4.86, 1.59, 33.69], [5.91, 7.24, 33.31]], "relaxed_positions_A": [[3.66, 7.54, 7.58], [1.21, 4.41, 7.86], [6.11, 5.95, 7.8], [4.93, 4.42, 7.89], [2.5, 5.98, 7.81], [7.41, 5.22, 9.22], [7.01, 1.83, 9.47], [0.5, 8.55, 9.45], [2.46, 3.58, 9.17], [4.83, 6.92, 9.03], [1.42, 1.8, 9.21], [6.08, 8.61, 9.29], [3.76, 0.02, 9.37], [6.13, 3.49, 9.2], [1.26, 6.82, 9.18], [2.61, 6.02, 10.58], [4.83, 4.43, 10.57], [6.14, 6.02, 10.57], [1.29, 4.39, 10.63], [3.71, 2.62, 10.72], [3.74, 7.82, 10.67], [1.28, 9.65, 10.8], [6.19, 0.79, 10.83], [4.87, 9.63, 10.73], [2.61, 0.81, 10.71], [0.01, 10.43, 12.24], [6.85, 6.94, 12.19], [0.56, 3.47, 12.25], [2.6, 8.85, 12.22], [4.85, 1.6, 12.22], [1.39, 6.97, 12.17], [6.04, 3.48, 12.18], [3.73, 5.24, 12.19], [6.18, 8.81, 12.23], [1.26, 1.63, 12.21], [2.58, 0.81, 13.6], [4.86, 9.64, 13.6], [6.16, 0.82, 13.62], [1.28, 9.63, 13.62], [3.72, 7.83, 13.71], [3.72, 2.61, 13.71], [1.28, 4.41, 13.81], [6.16, 6.04, 13.81], [4.86, 4.42, 13.82], [2.58, 6.03, 13.82], [0.0, 5.22, 15.22], [6.88, 1.74, 15.22], [0.57, 8.71, 15.22], [2.58, 3.61, 15.22], [4.86, 6.84, 15.22], [1.39, 1.74, 15.22], [6.05, 8.71, 15.22], [3.72, 0.0, 15.22], [6.16, 3.59, 15.22], [1.28, 6.85, 15.22], [2.58, 6.03, 16.62], [4.86, 4.42, 16.62], [6.16, 6.04, 16.64], [1.28, 4.41, 16.64], [3.72, 2.61, 16.73], [3.72, 7.83, 16.73], [1.28, 9.63, 16.83], [6.16, 0.82, 16.83], [4.86, 9.64, 16.84], [2.58, 0.81, 16.84], [0.0, 0.0, 18.24], [6.88, 6.96, 18.24], [0.57, 3.48, 18.24], [2.58, 8.83, 18.24], [4.86, 1.61, 18.24], [1.39, 6.96, 18.24], [6.05, 3.48, 18.24], [3.72, 5.22, 18.24], [6.16, 8.82, 18.24], [1.28, 1.63, 18.24], [2.58, 0.81, 19.64], [4.86, 9.64, 19.64], [6.16, 0.82, 19.65], [1.28, 9.63, 19.65], [3.72, 7.83, 19.75], [3.72, 2.61, 19.75], [1.28, 4.41, 19.84], [6.16, 6.04, 19.84], [4.86, 4.42, 19.86], [2.58, 6.03, 19.86], [0.0, 5.22, 21.25], [6.88, 1.74, 21.25], [0.57, 8.71, 21.25], [2.58, 3.61, 21.25], [4.86, 6.84, 21.25], [1.39, 1.74, 21.25], [6.05, 8.71, 21.25], [3.72, 0.0, 21.25], [6.16, 3.59, 21.25], [1.28, 6.85, 21.25], [2.58, 6.03, 22.65], [4.86, 4.42, 22.65], [6.16, 6.04, 22.67], [1.28, 4.41, 22.67], [3.72, 2.61, 22.76], [3.72, 7.83, 22.76], [1.28, 9.63, 22.86], [6.16, 0.82, 22.86], [4.86, 9.64, 22.87], [2.58, 0.81, 22.87], [0.0, 0.0, 24.27], [6.88, 6.96, 24.27], [0.57, 3.48, 24.27], [2.58, 8.83, 24.27], [4.86, 1.61, 24.27], [1.39, 6.96, 24.27], [6.05, 3.48, 24.27], [3.72, 5.22, 24.27], [6.16, 8.82, 24.27], [1.28, 1.63, 24.27], [2.58, 0.81, 25.67], [4.86, 9.64, 25.67], [6.16, 0.82, 25.68], [1.28, 9.63, 25.68], [3.72, 7.83, 25.78], [3.72, 2.61, 25.78], [1.28, 4.41, 25.87], [6.16, 6.04, 25.87], [4.86, 4.42, 25.89], [2.58, 6.03, 25.89], [0.01, 5.23, 27.3], [6.89, 1.76, 27.26], [0.58, 8.69, 27.26], [2.58, 3.61, 27.3], [4.86, 6.83, 27.28], [1.42, 1.74, 27.3], [6.05, 8.7, 27.27], [3.73, 0.01, 27.27], [6.17, 3.6, 27.27], [1.28, 6.85, 27.31], [2.6, 6.01, 28.75], [4.86, 4.41, 28.69], [6.16, 6.05, 28.71], [1.28, 4.39, 28.73], [3.75, 2.61, 28.82], [3.71, 7.83, 28.76], [1.33, 9.65, 28.83], [6.16, 0.85, 28.86], [4.86, 9.63, 28.86], [2.62, 0.8, 28.9], [0.03, 0.06, 30.13], [6.87, 7.08, 30.25], [0.57, 3.46, 30.36], [2.6, 8.79, 30.3], [4.89, 1.59, 30.32], [1.38, 6.94, 30.5], [6.04, 3.5, 30.33], [3.75, 5.27, 30.24], [6.24, 8.9, 30.15], [1.35, 1.65, 30.29], [2.65, 0.74, 31.72], [4.87, 9.52, 31.64], [6.22, 0.75, 31.79], [1.19, 9.66, 31.52], [3.9, 2.58, 31.88], [1.78, 6.62, 42.92], [3.64, 4.0, 42.93], [1.78, 4.01, 40.55], [3.64, 6.62, 40.59], [1.78, 6.62, 38.14], [3.64, 4.01, 38.14], [1.9, 4.13, 35.79], [3.63, 6.67, 35.38], [1.48, 6.33, 32.6], [2.39, 3.44, 33.07], [1.78, 1.39, 42.92], [3.64, 9.23, 42.93], [1.78, 9.23, 40.55], [3.64, 1.39, 40.59], [1.78, 1.4, 38.14], [3.64, 9.23, 38.14], [1.86, 9.13, 35.86], [2.05, 1.4, 34.62], [0.1, 10.08, 33.25], [3.51, 8.39, 33.51], [5.5, 6.62, 42.92], [7.36, 4.0, 42.93], [5.51, 4.01, 40.55], [7.37, 6.62, 40.59], [5.5, 6.62, 38.14], [7.36, 4.01, 38.14], [5.63, 4.29, 35.64], [7.47, 6.71, 35.41], [4.96, 4.63, 31.89], [7.39, 3.59, 33.47], [5.5, 1.39, 42.92], [7.36, 9.23, 42.93], [5.51, 9.23, 40.55], [7.37, 1.39, 40.59], [5.5, 1.4, 38.14], [7.36, 9.23, 38.14], [5.5, 9.08, 35.76], [7.23, 1.45, 35.71], [4.84, 1.59, 33.71], [6.03, 7.27, 33.28]], "largest_force_eV_per_A": 0.067}, "notes_on_the_results": {"warnings": ["Alone, the slab of Mg₃Nb₆O₁₁ has states deep in its gap, as a face that isn't fully reconstructed does. Its bare levels, the dipole and the work may therefore be far from a real surface's, and so may the line-up where the crystals hardly bond.", "The joined cell has rearranged, moving an atom of Y in YZn by 2.5 Å, and another search could end elsewhere.", "The crystals have begun to react or mix, and the values include that. These atoms have lost at least half of their shortest bonds to their own crystal, and are bonded to the other: 1 Y of YZn (from Zn to O)."]}, "run_times": ["structure search with the learned potential PET-MAD and D3 (200 atoms): 610 s on 16 vCPUs (AMD EPYC).", "r²SCAN+rVV10 potentials and edges of a bulk crystal in our DFT code (20 atoms): 6 s on 16 vCPUs (AMD EPYC).", "HSE06 band edges of a bulk crystal in our DFT code (20 atoms): 12 s on 16 vCPUs (AMD EPYC).", "r²SCAN+rVV10 relaxation of a slab in our DFT code, 5 runs (40 to 200 atoms): 32 to 1,027 s each on 16 vCPUs (AMD EPYC, Intel Xeon).", "r²SCAN+rVV10 single point of a slab in our DFT code, 2 runs (200 atoms): 209 to 237 s each on 60 vCPUs (AMD EPYC, Intel Xeon).", "r²SCAN+rVV10 single point of a slab in our DFT code, 3 runs (40 to 160 atoms): 21 to 334 s each on 16 vCPUs (AMD EPYC)."]}